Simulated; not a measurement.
{"property": "segregation of a dopant, solute or vacancy to a planar fault", "host": "SiC", "host_structure": "4H", "fault": "single Shockley stacking fault (3,1) on (0 0 0 1)", "guest": "Ti on a site of Si, neutral", "series": ["Guests on sites of Si at the single Shockley stacking fault (3,1) on (0 0 0 1) in 4H-SiC"], "definition": "A segregation energy is that of the cell with the guest at a site, less that with it at the reference, 13.5 Å from the fault's middle. A negative one means that the fault binds the guest. The fault's numbers are Zhdanov's, counted towards the Si face. The record is for this charge alone, which needn't be the stable one. The perfect crystal has two unlike sites, and the reference is the lower, which is cubic. Far from the fault the hexagonal one lies 0.111 eV higher in r²SCAN, and that much of such a site's energy isn't the fault's doing.", "method": "r²SCAN in VASP 6.6.1, with plane waves and PAW, in a fixed periodic cell of 288 sites, in which the faults lie 30 Å apart and the guest 10.7 Å from its images. The learned potential PET-MAD, which knows no charge, relaxed 24 starts, with the guest or its neighbours pushed off each site. r²SCAN relaxed every atom, from each ideal site, shaken and without symmetry. It took the PAW files C, Si and Ti_sv, and our own optimiser moved the atoms. Any Bader charges are critic2's, on VASP's grid, and any moments are within the PAW spheres. The plane waves had a cutoff of 500 eV, with Gaussian smearing of 0.01 eV, and energies are taken to zero width. The k-mesh was 2×2×1, shifted off Γ. Each final structure was run with and without spin, unless it had closed shells and a gap of over 0.4 eV, and the lower state kept. HSE06 and PBEsol repeated the main sites as single points on r²SCAN's structures, at 500 and 500 eV. The structures were scaled by 1.001 for PBEsol, which brings the pure host to that functional's own volume. HSE06 began from r²SCAN's spin, at the one k-point (¼, ¼, ¼) and with a coarser grid for the orbitals, and its energies add r²SCAN's change from those to its own mesh and grid. There is no spin–orbit coupling, and no vibration or temperature. Neighbours are listed out to 2.30 Å, or to 1.22 times the nearest one's distance if that is more. The clean fault's and the perfect crystal's values are from smaller cells, with their own meshes and cutoffs.", "known_errors": "No segregation energy has been checked against a measurement. Wider or longer cells moved ten guests' energies by 0.003 eV (3%) on average, and at most by 0.019. A search with about three times the starts, and harder shakes, changed one of 32 cases drawn at random by over 0.01 eV: an interstitial H, by 0.08. None of those guests had a lone pair. Any checks and tests that are quoted were made in another program, our DFT code, on like cells. On 33 cases in semiconductors, the two programs' segregation energies differed on average by 0.005 eV (2%) in r²SCAN and 0.004 (2%) in HSE06, and at most by 0.04 of 1.5 eV.", "segregation_energy_on_the_site_nearest_the_fault's_middle_eV": {"r2SCAN": 0.102, "HSE06": 0.093, "PBEsol": 0.075}, "agreement": "The methods agree on the sign. They span 0.027, or 30% of their mean size.", "lowest_site_near_the_fault": {"height_ang": 4.09, "segregation_energy_eV": {"r2SCAN": -0.009, "HSE06": -0.015, "PBEsol": -0.008}}, "sites": [{"height_ang": -0.95, "segregation_energy_eV": {"r2SCAN": 0.102, "HSE06": 0.093, "PBEsol": 0.075}, "r2SCAN": {"without_the_guest": {"stacking": "cubic", "neighbours_ang": "3 C at 1.883, 1 C at 1.888"}, "neighbours_ang": "3 C at 1.997, 1 C at 2.007", "move_off_the_site_ang": 0.0, "bader_charge_e": 1.8, "gap_on_a_mesh_that_misses_the_band_edges_eV": 2.54}}, {"height_ang": 1.57, "segregation_energy_eV": {"r2SCAN": 0.087, "HSE06": 0.072, "PBEsol": 0.063}, "r2SCAN": {"without_the_guest": {"stacking": "hexagonal", "neighbours_ang": "3 C at 1.884, 1 C at 1.893"}, "neighbours_ang": "4 C at 1.999", "move_off_the_site_ang": 0.01, "bader_charge_e": 1.8, "gap_on_a_mesh_that_misses_the_band_edges_eV": 2.56}}, {"height_ang": -3.47, "segregation_energy_eV": {"r2SCAN": 0.006}, "r2SCAN": {"without_the_guest": {"stacking": "cubic", "neighbours_ang": "3 C at 1.882, 1 C at 1.888"}, "neighbours_ang": "3 C at 2.000, 1 C at 2.024", "move_off_the_site_ang": 0.05, "bader_charge_e": 1.8, "gap_on_a_mesh_that_misses_the_band_edges_eV": 2.6}}, {"height_ang": 4.09, "segregation_energy_eV": {"r2SCAN": -0.009, "HSE06": -0.015, "PBEsol": -0.008}, "r2SCAN": {"without_the_guest": {"stacking": "hexagonal", "neighbours_ang": "3 C at 1.884, 1 C at 1.893"}, "neighbours_ang": "3 C at 2.003, 1 C at 2.016", "move_off_the_site_ang": 0.05, "bader_charge_e": 1.8, "gap_on_a_mesh_that_misses_the_band_edges_eV": 2.65}}, {"height_ang": -13.54, "role": "the reference", "stands_at_eV": 0.0, "r2SCAN": {"without_the_guest": {"stacking": "cubic", "neighbours_ang": "3 C at 1.882, 1 C at 1.888"}, "neighbours_ang": "3 C at 2.000, 1 C at 2.024", "move_off_the_site_ang": 0.05, "bader_charge_e": 1.8, "gap_on_a_mesh_that_misses_the_band_edges_eV": 2.74}}, {"height_ang": 14.16, "segregation_energy_eV": {"r2SCAN": 0.111}, "r2SCAN": {"without_the_guest": {"stacking": "hexagonal", "neighbours_ang": "3 C at 1.885, 1 C at 1.894"}, "neighbours_ang": "4 C at 2.000", "move_off_the_site_ang": 0.0, "bader_charge_e": 1.8, "gap_on_a_mesh_that_misses_the_band_edges_eV": 2.73}}], "relaxation_volume_at_the_reference_from_the_cell's_pressure_r2SCAN_ang3": 5.4, "clean_fault_r2SCAN": {"energy_mJ_per_m2": 15.1, "expansion_along_the_normal_ang": 0.001, "volume_for_each_site_ang3": 10.32}, "perfect_crystal_r2SCAN": {"space_group": "P6_3mc (186)", "unstrained_cell_to_which_the_indices_refer": {"a_ang": 3.076, "b_ang": 3.076, "c_ang": 10.071, "alpha": 90.0, "beta": 90.0, "gamma": 120.0}, "bulk_modulus_at_fixed_shape_and_sites_GPa": 228, "unstrained_gap_on_its_own_denser_mesh_eV": 2.61}, "structures_r2SCAN": {"about": "The atoms are those nearest the guest, in Å from it, with z along the fault's normal.", "cell_ang": [[9.228, -5.328, 0.0], [0.0, 10.655, 0.0], [-1.538, -0.888, 30.214]], "at_a_height_of_-0.95_ang": ["Ti 0.000 0.000 0.000", "C -1.631 -0.942 -0.667", "C 1.630 -0.941 -0.667", "C 0.000 1.883 -0.666", "C 0.000 0.000 2.007", "Si 1.547 2.682 -0.001", "Si 3.096 -0.002 -0.001", "Si -1.549 -2.680 -0.001", "Si 1.549 -2.681 -0.001", "Si -3.096 -0.002 -0.001", "Si -1.547 2.682 -0.001", "Si -0.001 1.790 -2.535", "Si 1.550 -0.895 -2.535", "Si -1.551 -0.895 -2.535", "Si -1.548 0.893 2.540", "Si 0.000 -1.788 2.540", "Si 1.549 0.894 2.540"], "at_the_reference": ["Ti 0.000 0.000 0.000", "C -1.649 -0.952 -0.612", "C 0.000 1.904 -0.613", "C 1.649 -0.952 -0.613", "C -0.001 -0.001 2.024", "Si -1.561 -0.902 -2.477", "Si 1.561 -0.902 -2.477", "Si 0.000 1.803 -2.477", "C 0.000 0.000 -3.070", "Si 1.548 2.686 0.055", "Si 3.100 -0.003 0.055", "Si 1.552 -2.684 0.055", "Si -3.101 -0.003 0.055", "Si -1.549 2.686 0.055", "Si -1.553 -2.684 0.055", "Si 1.544 0.891 2.583", "Si -0.001 -1.784 2.583", "Si -1.545 0.891 2.583"]}, "run_times": ["r²SCAN relaxation of the perfect crystal, in VASP (8 atoms): 614 s on 16 vCPUs (AMD EPYC).", "r²SCAN relaxation of a fault, with single points of it and of the perfect crystal, in VASP (24 atoms): 473 s on 32 vCPUs (AMD EPYC).", "a search of a guest's sites and forms on the learned potential PET-MAD (288 atoms): 197 s on 16 vCPUs (AMD EPYC).", "r²SCAN runs of the wide cell without a guest, in VASP, 2 runs (288 atoms): 1,092 to 6,084 s each on 32 vCPUs (AMD EPYC).", "r²SCAN relaxation and single point of a guest at one site, in VASP, 6 runs (288 atoms): 3,466 to 5,649 s each on 32 vCPUs (AMD EPYC).", "HSE06 single points on r²SCAN's structures, in VASP, 4 runs (288 atoms): 2,659 to 4,134 s each on 32 vCPUs (AMD EPYC, Intel Xeon).", "PBEsol search for the perfect crystal's volume, in VASP (8 atoms): 41 s on 16 vCPUs (AMD EPYC).", "PBEsol single points on r²SCAN's structures, in VASP, 4 runs (288 atoms): 428 to 509 s each on 32 vCPUs (AMD EPYC, Intel Xeon)."]}